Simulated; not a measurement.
{"series": "Local modes of C_O–H_i(-3) across hosts", "what_changes": "the host", "about": "These values are gathered from the members' own records, and the series may have further members that aren't given here. A pair of members is compared in the methods that have both. The methods disagree on it if two put it in opposite orders, each by more than any stated margin, and it's otherwise too close to tell if one is within that margin. Signs are counted likewise. A percentage is null where the mean size is within the margin. Agreement between methods doesn't show that they're right.", "quantities": [{"quantity": "the harmonic wavenumber of the highest local vibrational mode of the defect's light atoms and their neighbours, in cm⁻¹", "methods_and_checks": ["Plane-wave PAW DFT in VASP, by finite displacements, in cells of 64 to 224 sites. Each method relaxes the defect itself, on one fixed lattice. A mode counts as local only outside the host's phonon bands, so a defect with none may still vibrate faster than one whose mode lies in a gap between them. Another method's value is for the mode that is highest in r²SCAN, though it may not be that method's own highest. It's r²SCAN's value times their ratio, which may be from a smaller cell or fewer k-points. A small v is a vacancy. For modes of H, r²SCAN passed a check against 43 measured lines, mostly stretches, in Si, Ge, III–V and II–VI compounds and oxides. Taking the anharmonic fundamental where one is given, it was 3.3% off on average and 12% at worst, and its changes between defects in one host were 15% off, with the right sign in all 61 that were over 3%. Ten of those stretches have only a harmonic value, which was 5% too high on average. With the same anharmonic shifts, HSE06 was about 4% off (mostly too high), PBEsol 6% (mostly too low) and RPBE 3%."], "members": [{"member": "Hf₀.₅Zr₀.₅O₂ in hafnia's polar orthorhombic form, with Hf and Zr in alternate (001) planes", "note": "In r²SCAN it lies 94% above the host's phonon bands. The light atom with the largest share is H (98%), which is nearest to Zr at 1.97 Å and Hf at 2.02 Å. Its form may be metastable in r²SCAN.", "r²SCAN": 1517.0, "HSE06": 1516.0, "PBEsol": 1460.0, "RPBE": 1502.0}, {"member": "polar orthorhombic HfO₂", "note": "In r²SCAN it lies 93% above the host's phonon bands. The light atom with the largest share is H (98%), which is nearest to Hf at 1.98 Å and Hf at 2.02 Å.", "r²SCAN": 1520.0, "HSE06": 1514.0, "PBEsol": 1465.0, "RPBE": 1502.0}], "agreement": {"margin": 10.0, "all methods": {"on_each_member's_sign": {"agree": 2, "disagree": 0}, "on_each_pair's_order": {"agree": 0, "disagree": 0, "too_close_to_tell": 1}}, "HSE06 against r²SCAN": {"on_each_member's_sign": {"agree": 2, "disagree": 0}, "on_each_pair's_order": {"agree": 0, "disagree": 0, "too_close_to_tell": 1}, "mean_difference": -3.5, "mean_absolute_difference_as_percent_of_the_mean_size": 0.2, "mean_absolute_difference_in_changes_between_members_as_percent_of_their_mean_size": null}, "PBEsol against r²SCAN": {"on_each_member's_sign": {"agree": 2, "disagree": 0}, "on_each_pair's_order": {"agree": 0, "disagree": 0, "too_close_to_tell": 1}, "mean_difference": -56.0, "mean_absolute_difference_as_percent_of_the_mean_size": 3.7, "mean_absolute_difference_in_changes_between_members_as_percent_of_their_mean_size": null}, "RPBE against r²SCAN": {"on_each_member's_sign": {"agree": 2, "disagree": 0}, "on_each_pair's_order": {"agree": 0, "disagree": 0, "too_close_to_tell": 1}, "mean_difference": -16.5, "mean_absolute_difference_as_percent_of_the_mean_size": 1.1, "mean_absolute_difference_in_changes_between_members_as_percent_of_their_mean_size": null}}}]}